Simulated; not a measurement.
{"title": "Hf dissolved in NbO-type WN", "series": ["Guests in NbO-type WN, between the sites", "Guests in NbO-type WN, on the W site", "Hf in conducting nitrides, between the sites", "Hf in conducting nitrides, on a metal's site"], "method": "Plane-wave PAW DFT in our DFT code, in a neutral periodic cell of the ideal crystal, of fixed size, at 0 K, with no zero-point energy or spin–orbit coupling. The learned potentials PET-MAD-S 1.6 and PET-OMat-S 1.0 proposed starting structures, and give none of the values. r²SCAN relaxed them with quicker settings: a 2×2×2 k-mesh, a smearing of 0.2 eV, coarser grids, larger cores for a host's late metals, and plane waves that fade out around 390 eV. r²SCAN's energies are single points at those structures, on a 6×6×6 mesh (interpolated from a coarser one) with that cutoff at 510 eV and a search for lower electronic and magnetic states, and are extrapolated from a smearing of 0.1 eV to none. PBEsol, RPBE and optB86b-vdW gave single points on the coarse mesh, with spin only where r²SCAN has moments and with those structures stretched to each one's own lattice, and take r²SCAN's correction for the mesh.", "definitions": "A solution energy is that of putting one guest atom in the crystal, and is positive where that costs energy. The guest comes from hexagonal close-packed Hf. A removed host atom goes to a reservoir at either of two limits. Each is where the host meets that pure element (body-centred cubic W; N₂ gas) or, if that comes first, where the other element's vacancies cost nothing. Each method has its own limits, which are named as in r²SCAN. These are outer bounds, which ignore antisites, the host's other compounds and any that the guest would form. A relaxation volume is by how much the defect would swell a free crystal, from the cell's pressure. The strain energy is roughly what that swelling would take off the solution energy, and hasn't been taken off. A route's highest saddle includes the making of any vacancy, and so is its activation energy in equilibrium, along its easiest direction. Routes and sites that aren't listed aren't compared, and may be lower.", "known_errors": "These solution energies haven't been checked against measurements. Interstitials' barriers in compounds haven't been checked against measurements. In tests, a final mesh 1.6 times as dense moved 9 solution energies by 0.03 eV on average (0.9% of their size, and 0.06 eV at most). Cells of twice the size moved 15 solution energies by 0.05 eV on average (1.4% of their size, and 0.19 eV at most). VASP in our DFT code's place moved 9 solution energies by 0.01 eV on average (0.3% of their size, and 0.03 eV at most).", "doubts": ["Some of these results are doubtful; see the notes after them."], "host": {"name": "NbO-type WN", "structure": "NbO type, which is rock salt with ordered vacancies on a quarter of both sites", "space_group": "Pm-3m (221)", "r²SCAN lattice constants, Å": [4.101, 4.101, 4.101], "r²SCAN bulk modulus, GPa": 371, "supercell": "96 sites, at least 11.6 Å from their images", "formation energy, eV per atom": {"r²SCAN": -0.48, "PBEsol": -0.55, "RPBE": -0.24, "optB86b-vdW": -0.54}, "r²SCAN mean Bader charges, e": {"W": 1.51, "N": -1.51}, "r²SCAN chemical potentials, in eV from the pure elements'": {"W-rich": {"W": 0.0, "N": -0.96}, "N-rich": {"W": -0.96, "N": 0.0}}}, "sites": {"on the W site": {"solution energy, eV": {"against pure W": {"r²SCAN": -1.11, "PBEsol": -0.9, "RPBE": -0.93, "optB86b-vdW": -0.99}, "W-rich": {"r²SCAN": -1.11, "PBEsol": -0.9, "RPBE": -0.93, "optB86b-vdW": -0.99}, "N-rich": {"r²SCAN": -2.07, "PBEsol": -1.99, "RPBE": -1.41, "optB86b-vdW": -2.07}}, "agreement": "r²SCAN, PBEsol, RPBE and optB86b-vdW put its value against pure W from -1.11 to -0.90 eV, a spread of 19% of r²SCAN's value.", "in r²SCAN": {"guest's nearest atoms' distances, Å": {"N": [2.13, 2.13, 2.13, 2.13]}, "guest's Bader charge, e": 1.95, "guest's Bader volume, Å³": 10.8, "guest's moment, μB": 0.0, "relaxation volume, Å³": 4.2, "those distances in the perfect crystal, Å": {"N": [2.05, 2.05, 2.05, 2.05]}, "guest's distance from the site, Å": 0.0, "largest move of a host atom, Å": 0.08, "strain energy of the fixed cell, eV": 0.02, "atoms around the guest (x y z from it, Å)": "N 2.13 0.00 0.00; N -2.13 0.00 0.00; N 0.00 0.00 -2.13; N 0.00 0.00 2.13; W -2.09 2.05 0.00; W -2.09 -2.05 0.00; W 2.09 2.05 0.00; W 2.09 -2.05 0.00; W 0.00 -2.05 2.09; W 0.00 -2.05 -2.09; W 0.00 2.05 -2.09; W 0.00 2.05 2.09"}}, "added, as an interstitial": {"solution energy, eV": {"r²SCAN": -1.27, "PBEsol": -1.63, "RPBE": -1.01, "optB86b-vdW": -1.53}, "agreement": "r²SCAN, PBEsol, RPBE and optB86b-vdW put it from -1.63 to -1.01 eV, a spread of 49% of r²SCAN's value.", "in r²SCAN": {"form": "The guest lies off the sites, 2.05 Å from the nearest.", "guest's nearest atoms' distances, Å": {"N": [2.14, 2.14, 2.14, 2.14, 2.15, 2.15]}, "guest's Bader charge, e": 2.1, "guest's Bader volume, Å³": 9.2, "guest's moment, μB": 0.0, "relaxation volume, Å³": 11.9, "atoms around the guest (x y z from it, Å)": "N 2.14 0.00 0.00; N -2.14 0.00 0.00; N 0.00 2.14 0.00; N 0.00 -2.14 0.00; N 0.00 0.00 2.15; N 0.00 0.00 -2.15; W 0.00 2.07 2.11; W 2.07 0.00 -2.11; W -2.07 0.00 -2.11; W 0.00 -2.07 2.11; W 0.00 -2.14 -2.10; W -2.14 0.00 2.10; W 0.00 2.14 -2.10; W 2.14 0.00 2.10; W 2.12 2.12 0.00; W -2.12 -2.12 0.00; W 2.13 -2.13 0.00; W -2.13 2.13 0.00", "strain energy of the fixed cell, eV": 0.15}}}, "compared": {"W-rich": {"lowest of these sites": {"r²SCAN": "interstitial", "PBEsol": "interstitial", "RPBE": "interstitial", "optB86b-vdW": "interstitial"}, "each route's highest saddle over the guest on its lowest site, eV": {"as an interstitial": {"r²SCAN": 6.3, "PBEsol": 6.39, "RPBE": 6.04, "optB86b-vdW": 6.17}}}, "N-rich": {"lowest of these sites": {"r²SCAN": "W site", "PBEsol": "W site", "RPBE": "W site", "optB86b-vdW": "W site"}, "each route's highest saddle over the guest on its lowest site, eV": {"as an interstitial": {"r²SCAN": 7.09, "PBEsol": 6.75, "RPBE": 6.44, "optB86b-vdW": 6.72}}}}, "notes_on_the_results": {"doubts": ["The route as an interstitial has doubts, which its own record lists."]}, "run_times": ["r²SCAN relaxation of the perfect supercell, in our DFT code (96 atoms): 46 s on 16 vCPUs (AMD EPYC).", "r²SCAN single points at the full cutoff, on the fine mesh with a search for lower electronic states, and on the coarse mesh, in our DFT code (96 atoms): 579 s on 16 vCPUs (AMD EPYC).", "single points in PBEsol, RPBE, optB86b-vdW, in our DFT code (96 atoms): 85 s on 8 vCPUs (AMD EPYC).", "relaxations of a reference crystal or molecule in each functional, in our DFT code, 8 runs (1 to 6 atoms): 8 to 22 s each on 8 vCPUs (AMD EPYC).", "a search for single sites' forms with the learned potential PET-OMat-S 1.0, which only proposes structures (96 atoms): 49 s on 4 vCPUs (Intel Xeon).", "r²SCAN relaxations of one site, in our DFT code (96 atoms): 66 s on 8 vCPUs (AMD EPYC 9755).", "r²SCAN single points at the full cutoff, on the fine mesh with a search for lower electronic states, and on the coarse mesh, in our DFT code, 3 runs (96 to 97 atoms): 37 to 57 s each on one H100.", "single points in PBEsol, RPBE, optB86b-vdW, in our DFT code, 2 runs (96 to 97 atoms): 11 to 43 s each on one H100.", "a search for forms and paths with the learned potential PET-OMat-S 1.0, which only proposes structures, 2 runs (97 atoms): 1,518 to 2,840 s each on 8 vCPUs (AMD EPYC, Intel Xeon).", "a stretch of the search for the lowest path, which is many r²SCAN relaxations and elastic bands, in our DFT code, 2 runs (97 atoms): 240 to 439 s each on one H100.", "a search for forms and paths with the learned potential PET-MAD-S 1.6, which only proposes structures (97 atoms): 7,526 s on 8 vCPUs (AMD EPYC)."]}